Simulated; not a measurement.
{"material": "Fdd2 Sr₃P₄(110) on F-43m AlAs(110)", "family": "junctions of semiconductors and insulators", "design": {"substrate": "AlAs", "film": "Sr3P4", "fit": 1}, "method": "One abrupt interface between two stoichiometric slabs in vacuum, at 0 K, with the film strained to the substrate. Indices are on the axes of each space group's standard setting. Each crystal was relaxed beforehand in r²SCAN+rVV10 in VASP. The learned potential PET-MAD ranked its faces and endings, and with D3 chose the arrangement, and but for magnetic metals and some other magnets set the film's thinning and inner displacements and each slab's far face, which DFT holds as they are. r²SCAN+rVV10 in our DFT code (PAW, 480 eV, dipole correction) relaxed up to 6 Å on each side of the interface, and the same atoms of each slab alone, for up to three pairs of endings. The values are those of the pair with the highest work of separation less the cost of its two cuts, which is the potential's less what the bare slabs gain in DFT. Band edges are those of the unstrained bulk crystals in HSE06, plus any spin–orbit shift from r²SCAN in VASP, lined up by the atoms' potentials in each slab's middle, and followed to the interface along any field there.", "check_against_measurements": {"summary": "The valence offsets were compared with published measurements on 103 pairs, whatever face was measured, and the conduction offsets on 40, many of them derived from measured gaps. They were 0.91 and 0.93 eV off (root mean square). Half of the valence offsets were within 0.38 eV, but 19 missed by over 1 eV, and the worst by 3.9 eV. Sorted afterwards, those with a face that is said to be made neutral by a partly filled plane, or with a warning of a field, did no better than predicting no change, and those with a gap of over 6 eV were about 1.2 eV off. The work and the dipole are unchecked. About a fifth of the library was added after this comparison: most of its magnets, ordered alloys and semimetals, every crystal of over 24 atoms, and those with Pr, Nd or a noble gas.", "properties": {"valence offset": {"bar": "missed, with a mean error in a change of 0.92 eV, against a bar of 0.35 and 1.76 for predicting no change", "least_change_taken_as_resolved": "0.95 eV"}, "conduction offset": {"bar": "missed, with a mean error in a change of 0.70 eV, against a bar of 0.35 and 1.42 for predicting no change", "least_change_taken_as_resolved": "0.95 eV"}}}, "known_limit": "Our DFT code often warns that a k-mesh, which is shifted off Γ, lacks the crystal's symmetry. For 107 bulk crystals with that warning, the HSE06 gaps were within 0.1 eV of VASP's. Its effect on the slabs is untested.", "warnings": ["Nothing tests how far the two crystals would react in time, or whether this interface could be grown. Other faces, endings or oxygen contents can give very different values."], "substrate": {"formula": "AlAs", "space_group": "F-43m", "lattice_lengths_A": [5.667, 5.667, 5.667], "face": "(110)", "cells_in_the_ending": 1, "outer_planes_before_relaxing": "AlAs, AlAs at 2.0 Å", "on_the_relaxed_bare_face": "each element's outermost atom lies at a depth of 0.0 Å for As and 0.7 Å for Al", "hse06_gap_eV": 1.98, "r2scan_rvv10_gap_without_spin_orbit_coupling_eV": 1.76, "spin_orbit_coupling_included": true, "bare_ionisation_energy_eV": 5.74, "bare_electron_affinity_eV": 3.76}, "film": {"formula": "Sr3P4", "space_group": "Fdd2", "lattice_lengths_A": [14.271, 17.356, 5.837], "face": "(110)", "cells_in_the_ending": 1, "outer_planes_before_relaxing": "P, Sr₂ at 0.7 Å, P₃ at 1.7 Å, Sr₂ at 2.6 Å", "on_the_relaxed_bare_face": "each element's outermost atom lies at a depth of 0.0 Å for P and 0.8 Å for Sr", "note": "The lattice lengths are the unstrained crystal's, and the bare levels the strained film's.", "hse06_gap_eV": 1.5, "r2scan_rvv10_gap_without_spin_orbit_coupling_eV": 1.08, "spin_orbit_coupling_included": true, "bare_ionisation_energy_eV": 4.02, "bare_electron_affinity_eV": 2.52}, "fit": "2 cells of Sr₃P₄(110) on 6 of AlAs(110), with [1-10] along [001], in 136.3 Å² and 220 atoms; the film is strained by +3.0% and +0.9% in the plane and −0.9% along its normal", "values": {"valence_offset_eV": 0.54, "conduction_offset_eV": 0.06, "work_of_separation_J_per_m2": 0.79, "shortest_distance_across_A": 2.36, "interface_dipole_eV": -1.19, "alignment": "between types I and II, as the two conduction edges are nearly level"}, "standard_errors": {}, "definitions": {"valence_offset_eV": "The film's valence edge less the substrate's.", "conduction_offset_eV": "The film's conduction edge less the substrate's.", "work_of_separation_J_per_m2": "The energy to part the interface into two relaxed slabs, with the film still strained.", "shortest_distance_across_A": "The shortest distance between an atom of the substrate and one of the film.", "interface_dipole_eV": "How far joining raises the film's levels against the substrate's, from where a common vacuum level puts them."}, "search": ["the learned potential PET-MAD, with D3's dispersion, relaxed 32 placings, and has a work of separation of 0.82 J/m² for this one", "AlAs ends, before relaxing and in one cell of its face, in AlAs, AlAs at 2.0 Å", "Sr₃P₄ ends, before relaxing and in one cell of its face, in P, Sr₂ at 0.7 Å, P₃ at 1.7 Å, Sr₂ at 2.6 Å"], "other_endings": [], "bonding": "shortest distance across 2.36 Å (P–Al, the film's atom first); contacts within 1.17 times their covalent radii and 0.7 Å of both atoms' shortest: P–Al 1.5 per nm² at 2.36–2.41 Å, Sr–As 4.4 per nm² at 3.01–3.31 Å", "structure": {"cell_A": [[0.0, 11.334, 0.0], [-12.022, 0.0, 0.0], [0.0, 0.0, 53.76]], "symbols": "Al As Al As Al As Al As Al As Al As Al As Al As Al As Al As Al As Al As Al As Al As Al As Al As Al As Al As Al As Al As Al As Al As Al As Al As Al As Al As Al As Al As Al As Al As Al As Al As Al As Al As Al As Al As Al As Al As Al As Al As Al As Al As Al As Al As Al As Al As Al As Al As Al As Al As Al As Al As Al As Al As P Sr Sr P P P Sr Sr P P P Sr Sr P P Sr Sr P P P Sr Sr P P P Sr Sr P P Sr Sr P P P Sr Sr P P P Sr Sr P P Sr Sr P P P Sr Sr P P P Sr Sr P P Sr Sr P P P Sr Sr P P P Sr Sr P P Sr Sr P P P Sr Sr P P P Sr Sr P P Sr Sr P P P Sr Sr P P P Sr Sr P P Sr Sr P P P Sr Sr P P P Sr Sr P", "substrate_atoms": 108, "positions_from_the_learned_potential_A": [[-8.02, 10.91, 7.69], [-6.01, 4.08, 7.01], [-6.01, 2.85, 9.13], [-8.02, 1.43, 9.25], [-8.01, 11.32, 11.25], [-6.01, 4.22, 11.21], [-6.01, 2.83, 13.23], [-8.01, 1.42, 13.23], [-8.01, 0.0, 15.24], [-6.01, 4.25, 15.24], [-6.01, 2.83, 17.24], [-8.01, 1.42, 17.24], [-7.98, 11.3, 19.18], [-6.01, 4.26, 19.27], [-6.02, 3.0, 21.39], [-7.96, 1.49, 21.11], [-8.01, 10.99, 22.6], [-6.02, 4.21, 23.54], [-8.02, 5.24, 7.69], [-6.01, 9.75, 7.01], [-6.01, 8.52, 9.13], [-8.02, 7.09, 9.25], [-8.01, 5.65, 11.25], [-6.01, 9.89, 11.21], [-6.01, 8.5, 13.23], [-8.01, 7.08, 13.23], [-8.01, 5.67, 15.24], [-6.01, 9.92, 15.24], [-6.01, 8.5, 17.24], [-8.01, 7.08, 17.24], [-8.0, 5.69, 19.26], [-6.0, 9.87, 19.28], [-6.03, 8.47, 21.34], [-8.01, 7.03, 21.35], [-8.11, 5.56, 23.35], [-6.06, 9.82, 23.43], [-4.01, 10.91, 7.69], [-2.01, 4.08, 7.01], [-2.0, 2.85, 9.13], [-4.01, 1.43, 9.25], [-4.01, 11.32, 11.25], [-2.0, 4.22, 11.21], [-2.0, 2.83, 13.23], [-4.01, 1.42, 13.23], [-4.01, 0.0, 15.24], [-2.0, 4.25, 15.24], [-2.0, 2.83, 17.24], [-4.01, 1.42, 17.24], [-4.03, 0.0, 19.22], [-2.01, 4.25, 19.27], [-2.03, 2.85, 21.29], [-4.07, 1.49, 21.22], [-4.06, 11.0, 22.76], [-1.99, 4.02, 23.43], [-4.01, 5.24, 7.69], [-2.01, 9.75, 7.01], [-2.0, 8.52, 9.13], [-4.01, 7.09, 9.25], [-4.01, 5.65, 11.25], [-2.0, 9.89, 11.21], [-2.0, 8.5, 13.23], [-4.01, 7.08, 13.23], [-4.01, 5.67, 15.24], [-2.0, 9.92, 15.24], [-2.0, 8.5, 17.24], [-4.01, 7.08, 17.24], [-4.02, 5.69, 19.26], [-2.03, 9.89, 19.25], [-2.03, 8.46, 21.25], [-4.02, 7.05, 21.33], [-3.9, 5.6, 23.32], [-1.98, 9.88, 23.25], [-0.0, 10.91, 7.69], [-10.02, 4.08, 7.01], [-10.02, 2.85, 9.13], [-0.0, 1.43, 9.25], [-12.02, 11.32, 11.25], [-10.02, 4.22, 11.21], [-10.02, 2.83, 13.23], [0.0, 1.42, 13.23], [0.0, 0.0, 15.24], [-10.02, 4.25, 15.24], [-10.02, 2.83, 17.24], [-12.02, 1.42, 17.24], [-0.01, 11.27, 19.16], [-10.01, 4.29, 19.19], [-10.01, 2.79, 21.1], [-0.02, 1.45, 21.09], [-11.96, 11.02, 22.68], [-10.01, 3.98, 23.16], [-0.0, 5.24, 7.69], [-10.02, 9.75, 7.01], [-10.02, 8.52, 9.13], [-0.0, 7.09, 9.25], [-12.02, 5.65, 11.25], [-10.02, 9.89, 11.21], [-10.02, 8.5, 13.23], [0.0, 7.08, 13.23], [0.0, 5.67, 15.24], [-10.02, 9.92, 15.24], [-10.02, 8.5, 17.24], [-12.02, 7.08, 17.24], [-0.01, 5.67, 19.22], [-10.01, 9.88, 19.27], [-9.97, 8.48, 21.31], [-12.02, 7.08, 21.27], [-0.01, 5.2, 22.81], [-9.98, 9.85, 23.38], [-0.37, 9.59, 46.75], [-0.57, 1.09, 45.96], [-11.26, 6.96, 45.97], [-4.98, 9.91, 45.08], [-2.03, 5.95, 45.19], [-0.64, 4.18, 45.21], [-2.07, 9.17, 44.3], [-3.61, 3.69, 44.04], [-0.63, 2.79, 43.37], [-2.14, 1.1, 43.45], [-5.14, 8.49, 43.27], [-11.19, 0.14, 42.4], [-0.68, 5.83, 42.37], [-0.62, 8.81, 41.62], [-3.58, 5.06, 41.34], [-3.67, 8.05, 40.64], [-2.16, 2.35, 40.58], [-2.13, 5.36, 39.66], [-5.08, 1.45, 39.65], [-3.63, 11.07, 39.64], [-5.13, 4.65, 38.77], [-0.62, 10.32, 38.77], [-3.63, 9.57, 37.9], [-5.08, 7.85, 37.89], [-2.13, 3.93, 37.87], [-2.17, 6.95, 36.96], [-3.66, 1.25, 36.9], [-3.59, 4.24, 36.2], [-0.58, 0.49, 35.87], [-0.66, 3.48, 35.18], [-11.18, 9.11, 35.11], [-5.14, 0.79, 34.2], [-2.07, 8.22, 34.19], [-0.63, 6.49, 34.18], [-2.12, 0.08, 33.31], [-3.63, 5.74, 33.3], [-0.62, 5.0, 32.44], [-2.07, 3.27, 32.42], [-5.13, 10.7, 32.41], [-11.18, 2.38, 31.49], [-0.66, 8.01, 31.43], [-0.58, 11.02, 30.76], [-3.51, 7.26, 30.45], [-3.63, 10.26, 29.76], [-2.17, 4.54, 29.6], [-2.1, 7.48, 28.69], [-5.18, 3.64, 28.68], [-3.66, 1.97, 28.73], [-5.13, 6.97, 27.93], [-0.63, 1.1, 28.0], [-3.71, 0.53, 26.96], [-5.05, 10.11, 27.11], [-2.07, 6.1, 26.84], [-2.25, 9.22, 26.16], [-3.95, 3.57, 25.91], [-3.73, 6.7, 25.43], [-6.38, 9.59, 46.75], [-6.58, 1.09, 45.96], [-5.25, 6.96, 45.97], [-10.99, 9.91, 45.08], [-8.04, 5.95, 45.19], [-6.65, 4.18, 45.21], [-8.08, 9.17, 44.3], [-9.62, 3.69, 44.04], [-6.64, 2.79, 43.37], [-8.15, 1.1, 43.45], [-11.15, 8.49, 43.27], [-5.18, 0.14, 42.4], [-6.7, 5.83, 42.37], [-6.63, 8.81, 41.62], [-9.59, 5.06, 41.34], [-9.68, 8.05, 40.64], [-8.18, 2.35, 40.58], [-8.14, 5.36, 39.66], [-11.09, 1.45, 39.65], [-9.65, 11.07, 39.64], [-11.14, 4.65, 38.77], [-6.63, 10.32, 38.77], [-9.64, 9.57, 37.9], [-11.09, 7.85, 37.89], [-8.14, 3.93, 37.87], [-8.18, 6.95, 36.96], [-9.67, 1.25, 36.9], [-9.6, 4.24, 36.2], [-6.59, 0.49, 35.87], [-6.67, 3.48, 35.18], [-5.17, 9.11, 35.11], [-11.15, 0.79, 34.2], [-8.08, 8.22, 34.19], [-6.64, 6.49, 34.18], [-8.14, 0.08, 33.31], [-9.64, 5.74, 33.3], [-6.63, 5.0, 32.44], [-8.08, 3.27, 32.42], [-11.15, 10.7, 32.41], [-5.17, 2.38, 31.49], [-6.67, 8.01, 31.43], [-6.59, 11.0, 30.77], [-9.63, 7.23, 30.39], [-9.7, 10.22, 29.73], [-8.21, 4.57, 29.67], [-8.13, 7.59, 28.75], [-11.13, 3.63, 28.64], [-9.66, 1.91, 28.73], [-11.05, 6.94, 27.65], [-6.65, 1.05, 28.1], [-9.69, 0.48, 26.95], [-11.1, 10.08, 27.07], [-7.9, 6.11, 27.06], [-8.12, 9.26, 25.94], [-9.51, 3.55, 26.06], [-9.18, 6.52, 25.31]], "relaxed_positions_A": [[-8.02, 10.91, 7.69], [-6.01, 4.08, 7.01], [-6.01, 2.85, 9.13], [-8.02, 1.43, 9.25], [-8.01, 11.32, 11.25], [-6.01, 4.22, 11.21], [-6.01, 2.83, 13.23], [-8.01, 1.42, 13.23], [-8.01, 0.0, 15.24], [-6.01, 4.25, 15.24], [-6.01, 2.83, 17.24], [-8.01, 1.42, 17.24], [-7.99, 11.3, 19.2], [-6.01, 4.25, 19.27], [-6.03, 3.0, 21.41], [-7.97, 1.49, 21.13], [-8.02, 11.0, 22.64], [-6.03, 4.21, 23.55], [-8.02, 5.24, 7.69], [-6.01, 9.75, 7.01], [-6.01, 8.52, 9.13], [-8.02, 7.09, 9.25], [-8.01, 5.65, 11.25], [-6.01, 9.89, 11.21], [-6.01, 8.5, 13.23], [-8.01, 7.08, 13.23], [-8.01, 5.67, 15.24], [-6.01, 9.92, 15.24], [-6.01, 8.5, 17.24], [-8.01, 7.08, 17.24], [-8.0, 5.69, 19.27], [-6.01, 9.87, 19.28], [-6.04, 8.49, 21.34], [-8.01, 7.03, 21.34], [-8.12, 5.57, 23.37], [-6.06, 9.83, 23.45], [-4.01, 10.91, 7.69], [-2.01, 4.08, 7.01], [-2.0, 2.85, 9.13], [-4.01, 1.43, 9.25], [-4.01, 11.32, 11.25], [-2.0, 4.22, 11.21], [-2.0, 2.83, 13.23], [-4.01, 1.42, 13.23], [-4.01, 0.0, 15.24], [-2.0, 4.25, 15.24], [-2.0, 2.83, 17.24], [-4.01, 1.42, 17.24], [-4.03, -0.0, 19.24], [-2.02, 4.25, 19.26], [-2.03, 2.85, 21.29], [-4.07, 1.49, 21.23], [-4.06, 11.04, 22.83], [-2.0, 4.03, 23.42], [-4.01, 5.24, 7.69], [-2.01, 9.75, 7.01], [-2.0, 8.52, 9.13], [-4.01, 7.09, 9.25], [-4.01, 5.65, 11.25], [-2.0, 9.89, 11.21], [-2.0, 8.5, 13.23], [-4.01, 7.08, 13.23], [-4.01, 5.67, 15.24], [-2.0, 9.92, 15.24], [-2.0, 8.5, 17.24], [-4.01, 7.08, 17.24], [-4.02, 5.69, 19.27], [-2.03, 9.89, 19.25], [-2.04, 8.47, 21.27], [-4.03, 7.06, 21.33], [-3.92, 5.61, 23.34], [-1.98, 9.91, 23.26], [-0.0, 10.91, 7.69], [-10.02, 4.08, 7.01], [-10.02, 2.85, 9.13], [-0.0, 1.43, 9.25], [-12.02, 11.32, 11.25], [-10.02, 4.22, 11.21], [-10.02, 2.83, 13.23], [0.0, 1.42, 13.23], [0.0, 0.0, 15.24], [-10.02, 4.25, 15.24], [-10.02, 2.83, 17.24], [-12.02, 1.42, 17.24], [-0.01, 11.27, 19.18], [-10.01, 4.29, 19.19], [-10.03, 2.8, 21.11], [-0.02, 1.44, 21.11], [-11.95, 11.05, 22.74], [-10.02, 3.99, 23.17], [-0.0, 5.24, 7.69], [-10.02, 9.75, 7.01], [-10.02, 8.52, 9.13], [-0.0, 7.09, 9.25], [-12.02, 5.65, 11.25], [-10.02, 9.89, 11.21], [-10.02, 8.5, 13.23], [0.0, 7.08, 13.23], [0.0, 5.67, 15.24], [-10.02, 9.92, 15.24], [-10.02, 8.5, 17.24], [-12.02, 7.08, 17.24], [-0.01, 5.67, 19.24], [-10.01, 9.88, 19.26], [-9.97, 8.48, 21.32], [-12.02, 7.09, 21.29], [-0.01, 5.23, 22.87], [-9.99, 9.84, 23.39], [-0.37, 9.62, 46.76], [-0.56, 1.12, 45.96], [-11.26, 6.98, 45.98], [-4.98, 9.94, 45.09], [-2.02, 5.98, 45.19], [-0.64, 4.2, 45.22], [-2.07, 9.2, 44.31], [-3.6, 3.72, 44.05], [-0.63, 2.82, 43.38], [-2.14, 1.13, 43.46], [-5.14, 8.52, 43.28], [-11.19, 0.17, 42.41], [-0.68, 5.86, 42.38], [-0.61, 8.84, 41.62], [-3.58, 5.09, 41.35], [-3.67, 8.08, 40.65], [-2.16, 2.38, 40.59], [-2.13, 5.39, 39.67], [-5.08, 1.48, 39.66], [-3.63, 11.1, 39.65], [-5.13, 4.68, 38.78], [-0.62, 10.35, 38.78], [-3.63, 9.6, 37.91], [-5.07, 7.88, 37.89], [-2.13, 3.96, 37.88], [-2.17, 6.98, 36.97], [-3.66, 1.28, 36.91], [-3.58, 4.27, 36.21], [-0.57, 0.52, 35.88], [-0.66, 3.51, 35.19], [-11.18, 9.14, 35.12], [-5.14, 0.82, 34.21], [-2.07, 8.25, 34.2], [-0.63, 6.52, 34.18], [-2.12, 0.11, 33.31], [-3.63, 5.77, 33.31], [-0.62, 5.02, 32.44], [-2.07, 3.3, 32.43], [-5.13, 10.73, 32.42], [-11.18, 2.41, 31.5], [-0.66, 8.04, 31.44], [-0.58, 11.04, 30.75], [-3.51, 7.26, 30.47], [-3.63, 10.26, 29.76], [-2.16, 4.54, 29.63], [-2.1, 7.48, 28.71], [-5.17, 3.63, 28.68], [-3.64, 1.95, 28.7], [-5.12, 6.91, 27.96], [-0.6, 1.09, 27.95], [-3.7, 0.5, 26.92], [-5.03, 10.07, 27.08], [-2.08, 6.11, 26.87], [-2.22, 9.17, 26.17], [-3.91, 3.58, 25.96], [-3.75, 6.68, 25.44], [-6.38, 9.62, 46.76], [-6.58, 1.12, 45.96], [-5.24, 6.98, 45.98], [-10.99, 9.94, 45.09], [-8.04, 5.98, 45.19], [-6.65, 4.2, 45.22], [-8.08, 9.2, 44.31], [-9.62, 3.72, 44.05], [-6.64, 2.82, 43.38], [-8.15, 1.13, 43.46], [-11.15, 8.52, 43.28], [-5.18, 0.17, 42.41], [-6.69, 5.86, 42.38], [-6.63, 8.84, 41.62], [-9.59, 5.09, 41.35], [-9.68, 8.08, 40.65], [-8.17, 2.38, 40.59], [-8.14, 5.39, 39.67], [-11.09, 1.48, 39.66], [-9.64, 11.1, 39.65], [-11.14, 4.68, 38.78], [-6.63, 10.35, 38.78], [-9.64, 9.6, 37.91], [-11.08, 7.88, 37.89], [-8.14, 3.96, 37.88], [-8.18, 6.98, 36.97], [-9.67, 1.28, 36.91], [-9.59, 4.27, 36.21], [-6.59, 0.52, 35.88], [-6.67, 3.51, 35.19], [-5.17, 9.14, 35.12], [-11.15, 0.82, 34.21], [-8.08, 8.25, 34.2], [-6.64, 6.52, 34.18], [-8.13, 0.11, 33.31], [-9.64, 5.77, 33.31], [-6.63, 5.02, 32.44], [-8.08, 3.3, 32.43], [-11.14, 10.73, 32.42], [-5.17, 2.41, 31.5], [-6.67, 8.04, 31.44], [-6.59, 11.03, 30.77], [-9.63, 7.25, 30.4], [-9.7, 10.23, 29.72], [-8.2, 4.58, 29.69], [-8.12, 7.61, 28.77], [-11.11, 3.63, 28.6], [-9.64, 1.91, 28.73], [-11.07, 6.88, 27.7], [-6.61, 1.03, 28.06], [-9.64, 0.46, 26.96], [-11.06, 10.07, 27.0], [-7.91, 6.15, 27.07], [-8.1, 9.2, 25.98], [-9.39, 3.52, 26.08], [-9.22, 6.49, 25.31]], "largest_force_eV_per_A": 0.023}, "run_times": ["structure search with the learned potential PET-MAD and D3 (220 atoms): 526 s on 16 vCPUs (AMD EPYC).", "r²SCAN+rVV10 potentials and edges of a bulk crystal in our DFT code, 2 runs (2 to 14 atoms): 4 to 8 s each on 16 vCPUs (AMD EPYC).", "HSE06 band edges of a bulk crystal in our DFT code, 2 runs (2 to 14 atoms): 6 to 17 s each on 16 vCPUs (AMD EPYC).", "r²SCAN+rVV10 relaxation of a slab in our DFT code, 3 runs (108 to 220 atoms): 51 to 951 s each on 16 vCPUs (AMD EPYC, Intel Xeon).", "r²SCAN+rVV10 single point of a slab in our DFT code, 3 runs (108 to 220 atoms): 58 to 285 s each on 16 vCPUs (AMD EPYC, Intel Xeon)."]}